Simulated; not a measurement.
{"material": "F-43m BeSe(110) on P-3m1 ZrSe₂(0001)", "family": "junctions of semiconductors and insulators", "design": {"substrate": "ZrSe2", "film": "BeSe", "fit": 1}, "method": "One abrupt interface between two stoichiometric slabs in vacuum, at 0 K, with the film strained to the substrate. Indices are on the axes of each space group's standard setting. Each crystal was relaxed beforehand in r²SCAN+rVV10 in VASP. The learned potential PET-MAD ranked its faces and endings, and with D3 chose the arrangement, and but for magnetic metals and some other magnets set the film's thinning and inner displacements and each slab's far face, which DFT holds as they are. r²SCAN+rVV10 in our DFT code (PAW, 480 eV, dipole correction) relaxed up to 6 Å on each side of the interface, and the same atoms of each slab alone, for up to three pairs of endings. The values are those of the pair with the highest work of separation less the cost of its two cuts, which is the potential's less what the bare slabs gain in DFT. Band edges are those of the unstrained bulk crystals in HSE06, plus any spin–orbit shift from r²SCAN in VASP, lined up by the atoms' potentials in each slab's middle, and followed to the interface along any field there.", "check_against_measurements": {"summary": "The valence offsets were compared with published measurements on 103 pairs, whatever face was measured, and the conduction offsets on 40, many of them derived from measured gaps. They were 0.91 and 0.93 eV off (root mean square). Half of the valence offsets were within 0.38 eV, but 19 missed by over 1 eV, and the worst by 3.9 eV. Sorted afterwards, those with a face that is said to be made neutral by a partly filled plane, or with a warning of a field, did no better than predicting no change, and those with a gap of over 6 eV were about 1.2 eV off. The work and the dipole are unchecked. About a fifth of the library was added after this comparison: most of its magnets, ordered alloys and semimetals, every crystal of over 24 atoms, and those with Pr, Nd or a noble gas.", "properties": {"valence offset": {"bar": "missed, with a mean error in a change of 0.92 eV, against a bar of 0.35 and 1.76 for predicting no change", "least_change_taken_as_resolved": "0.95 eV"}, "conduction offset": {"bar": "missed, with a mean error in a change of 0.70 eV, against a bar of 0.35 and 1.42 for predicting no change", "least_change_taken_as_resolved": "0.95 eV"}}}, "known_limit": "Our DFT code often warns that a k-mesh, which is shifted off Γ, lacks the crystal's symmetry. For 107 bulk crystals with that warning, the HSE06 gaps were within 0.1 eV of VASP's. Its effect on the slabs is untested.", "warnings": ["Nothing tests how far the two crystals would react in time, or whether this interface could be grown. Other faces, endings or oxygen contents can give very different values."], "substrate": {"formula": "ZrSe2", "space_group": "P-3m1", "lattice_lengths_A": [3.796, 3.796, 6.192], "face": "(0001)", "cells_in_the_ending": 1, "outer_planes_before_relaxing": "Se, Zr at 1.6 Å", "on_the_relaxed_bare_face": "each element's outermost atom lies at a depth of 0.0 Å for Se and 1.6 Å for Zr", "hse06_gap_eV": 0.85, "r2scan_rvv10_gap_without_spin_orbit_coupling_eV": 0.6, "spin_orbit_coupling_included": true, "bare_ionisation_energy_eV": 5.94, "bare_electron_affinity_eV": 5.1}, "film": {"formula": "BeSe", "space_group": "F-43m", "lattice_lengths_A": [5.156, 5.156, 5.156], "face": "(110)", "cells_in_the_ending": 1, "outer_planes_before_relaxing": "BeSe, BeSe at 1.8 Å", "on_the_relaxed_bare_face": "each element's outermost atom lies at a depth of 0.0 Å for Se and 0.5 Å for Be", "note": "The lattice lengths are the unstrained crystal's, and the bare levels the strained film's.", "hse06_gap_eV": 3.34, "r2scan_rvv10_gap_without_spin_orbit_coupling_eV": 3.06, "spin_orbit_coupling_included": true, "bare_ionisation_energy_eV": 6.41, "bare_electron_affinity_eV": 3.07}, "fit": "4 cells of BeSe(110) on 6 of ZrSe₂(0001), with [1-10] along [11-20], in 74.9 Å² and 152 atoms; the film is strained by +4.1% and −4.3% in the plane and +0.7% along its normal", "values": {"valence_offset_eV": -0.56, "conduction_offset_eV": 1.93, "work_of_separation_J_per_m2": 0.21, "shortest_distance_across_A": 3.42, "interface_dipole_eV": -0.09, "alignment": "straddling (type I), with the lower conduction edge in ZrSe₂ and the higher valence edge in ZrSe₂"}, "standard_errors": {}, "definitions": {"valence_offset_eV": "The film's valence edge less the substrate's.", "conduction_offset_eV": "The film's conduction edge less the substrate's.", "work_of_separation_J_per_m2": "The energy to part the interface into two relaxed slabs, with the film still strained.", "shortest_distance_across_A": "The shortest distance between an atom of the substrate and one of the film.", "interface_dipole_eV": "How far joining raises the film's levels against the substrate's, from where a common vacuum level puts them."}, "search": ["the learned potential PET-MAD, with D3's dispersion, relaxed 32 placings, and has a work of separation of 0.21 J/m² for this one", "ZrSe₂ ends, before relaxing and in one cell of its face, in Se, Zr at 1.6 Å", "BeSe ends, before relaxing and in one cell of its face, in BeSe, BeSe at 1.8 Å"], "other_endings": [], "bonding": "shortest distance across 3.42 Å (Se–Se, the film's atom first); contacts within 1.17 times their covalent radii and 0.7 Å of both atoms' shortest: none", "structure": {"cell_A": [[3.796, 0.0, 0.0], [0.0, 19.724, 0.0], [0.0, 0.0, 56.0]], "symbols": "Se Zr Se Se Zr Se Se Zr Se Se Zr Se Se Zr Se Se Zr Se Se Zr Se Se Zr Se Se Zr Se Se Zr Se Se Zr Se Se Zr Se Se Zr Se Se Zr Se Se Zr Se Se Zr Se Se Zr Se Se Zr Se Se Zr Se Se Zr Se Se Zr Se Se Zr Se Se Zr Se Se Zr Se Be Se Be Se Be Se Be Se Be Se Be Se Be Se Be Se Be Se Be Se Be Se Be Se Be Se Be Se Be Se Be Se Be Se Be Se Be Se Be Se Be Se Be Se Be Se Be Se Be Se Be Se Be Se Be Se Be Se Be Se Be Se Be Se Be Se Be Se Be Se Be Se Be Se Be Se Be Se Be Se", "substrate_atoms": 72, "positions_from_the_learned_potential_A": [[1.9, 1.1, 7.16], [3.79, 19.72, 8.72], [3.79, 2.19, 10.28], [1.9, 1.1, 13.3], [0.0, 0.0, 14.86], [3.8, 2.19, 16.43], [1.9, 1.1, 19.49], [0.0, 0.0, 21.06], [3.8, 2.19, 22.62], [1.9, 1.1, 25.65], [3.78, 0.02, 27.22], [3.79, 2.23, 28.75], [0.0, 4.38, 7.16], [1.89, 3.28, 8.72], [1.9, 5.48, 10.28], [3.8, 4.38, 13.3], [1.9, 3.29, 14.86], [1.9, 5.48, 16.43], [3.8, 4.38, 19.49], [1.9, 3.29, 21.06], [1.9, 5.48, 22.62], [0.0, 4.41, 25.62], [1.9, 3.3, 27.19], [1.9, 5.5, 28.75], [1.9, 7.67, 7.16], [3.79, 6.57, 8.72], [3.79, 8.77, 10.28], [1.9, 7.67, 13.3], [-0.0, 6.57, 14.86], [3.8, 8.77, 16.43], [1.9, 7.67, 19.49], [-0.0, 6.57, 21.06], [3.8, 8.77, 22.62], [1.9, 7.7, 25.65], [3.79, 6.58, 27.19], [3.79, 8.77, 28.78], [0.0, 10.96, 7.16], [1.89, 9.85, 8.72], [1.9, 12.05, 10.28], [-0.0, 10.96, 13.3], [1.9, 9.86, 14.86], [1.9, 12.05, 16.43], [-0.0, 10.96, 19.49], [1.9, 9.86, 21.06], [1.9, 12.05, 22.62], [3.8, 10.96, 25.65], [1.89, 9.88, 27.23], [1.9, 12.09, 28.78], [1.9, 14.24, 7.16], [3.79, 13.14, 8.72], [3.79, 15.34, 10.28], [1.9, 14.25, 13.3], [-0.0, 13.15, 14.86], [-0.0, 15.34, 16.43], [1.9, 14.25, 19.49], [-0.0, 13.15, 21.06], [-0.0, 15.34, 22.62], [1.9, 14.25, 25.62], [3.79, 13.15, 27.18], [3.79, 15.37, 28.7], [0.0, 17.53, 7.16], [1.89, 16.43, 8.72], [1.9, 18.63, 10.28], [3.8, 17.53, 13.3], [1.9, 16.44, 14.86], [1.9, 18.63, 16.43], [3.8, 17.53, 19.49], [1.9, 16.44, 21.06], [1.9, 18.63, 22.62], [3.79, 17.58, 25.62], [1.9, 16.45, 27.16], [1.9, 18.64, 28.78], [0.07, 7.15, 48.31], [1.97, 8.09, 48.84], [1.97, 9.23, 46.94], [0.07, 5.53, 46.87], [0.07, 6.78, 45.02], [1.97, 8.0, 45.05], [1.97, 9.24, 43.21], [0.07, 5.53, 43.21], [0.07, 6.78, 41.37], [1.97, 7.99, 41.37], [1.97, 9.24, 39.53], [0.07, 5.53, 39.53], [0.07, 6.78, 37.7], [1.97, 7.99, 37.7], [1.97, 9.25, 35.88], [0.07, 5.54, 35.85], [0.07, 6.77, 33.96], [1.97, 8.0, 34.02], [1.96, 9.62, 32.58], [0.06, 5.63, 32.07], [0.07, 2.22, 48.31], [1.97, 3.16, 48.84], [1.97, 4.3, 46.94], [0.07, 0.6, 46.87], [0.07, 1.85, 45.02], [1.97, 3.07, 45.05], [1.97, 4.31, 43.21], [0.07, 0.6, 43.21], [0.07, 1.85, 41.37], [1.97, 3.06, 41.37], [1.97, 4.31, 39.53], [0.07, 0.6, 39.53], [0.07, 1.85, 37.7], [1.97, 3.06, 37.7], [1.97, 4.32, 35.87], [0.07, 0.61, 35.86], [0.07, 1.83, 33.96], [1.97, 3.06, 34.02], [1.96, 4.68, 32.58], [0.07, 0.67, 32.08], [0.07, 17.01, 48.31], [1.97, 17.95, 48.84], [1.97, 19.1, 46.94], [0.07, 15.39, 46.87], [0.07, 16.65, 45.02], [1.97, 17.87, 45.05], [1.97, 19.11, 43.21], [0.07, 15.39, 43.21], [0.07, 16.64, 41.37], [1.97, 17.86, 41.37], [1.97, 19.11, 39.53], [0.07, 15.39, 39.53], [0.07, 16.64, 37.7], [1.97, 17.86, 37.7], [1.97, 19.12, 35.88], [0.07, 15.4, 35.87], [0.08, 16.64, 34.0], [1.97, 17.86, 34.04], [1.97, 19.45, 32.57], [0.08, 15.49, 32.11], [0.07, 12.08, 48.31], [1.97, 13.02, 48.84], [1.97, 14.16, 46.94], [0.07, 10.46, 46.87], [0.07, 11.72, 45.02], [1.97, 12.94, 45.05], [1.97, 14.17, 43.21], [0.07, 10.46, 43.21], [0.07, 11.71, 41.37], [1.97, 12.93, 41.37], [1.97, 14.17, 39.53], [0.07, 10.46, 39.53], [0.07, 11.71, 37.7], [1.97, 12.93, 37.7], [1.97, 14.18, 35.88], [0.07, 10.47, 35.86], [0.07, 11.7, 33.97], [1.97, 12.93, 34.04], [1.97, 14.54, 32.6], [0.07, 10.57, 32.07]], "relaxed_positions_A": [[1.9, 1.1, 7.16], [3.79, 19.72, 8.72], [3.79, 2.19, 10.28], [1.9, 1.1, 13.3], [0.0, 0.0, 14.86], [3.8, 2.19, 16.43], [1.9, 1.1, 19.49], [0.0, 0.0, 21.06], [3.8, 2.19, 22.62], [1.89, 1.1, 25.65], [3.79, 0.02, 27.23], [3.79, 2.23, 28.76], [0.0, 4.38, 7.16], [1.89, 3.28, 8.72], [1.9, 5.48, 10.28], [3.8, 4.38, 13.3], [1.9, 3.29, 14.86], [1.9, 5.48, 16.43], [3.8, 4.38, 19.49], [1.9, 3.29, 21.06], [1.9, 5.48, 22.62], [-0.0, 4.4, 25.62], [1.89, 3.3, 27.19], [1.9, 5.49, 28.76], [1.9, 7.67, 7.16], [3.79, 6.57, 8.72], [3.79, 8.77, 10.28], [1.9, 7.67, 13.3], [0.0, 6.57, 14.86], [3.8, 8.77, 16.43], [1.9, 7.67, 19.49], [0.0, 6.57, 21.06], [3.8, 8.77, 22.62], [1.9, 7.7, 25.64], [3.79, 6.58, 27.19], [3.79, 8.76, 28.79], [0.0, 10.96, 7.16], [1.89, 9.85, 8.72], [1.9, 12.05, 10.28], [0.0, 10.96, 13.3], [1.9, 9.86, 14.86], [1.9, 12.05, 16.43], [0.0, 10.96, 19.49], [1.9, 9.86, 21.06], [1.9, 12.05, 22.62], [3.79, 10.95, 25.66], [1.9, 9.87, 27.24], [1.9, 12.08, 28.79], [1.9, 14.24, 7.16], [3.79, 13.14, 8.72], [3.79, 15.34, 10.28], [1.9, 14.25, 13.3], [0.0, 13.15, 14.86], [0.0, 15.34, 16.43], [1.9, 14.25, 19.49], [0.0, 13.15, 21.06], [0.0, 15.34, 22.62], [1.89, 14.24, 25.62], [3.79, 13.16, 27.19], [3.79, 15.36, 28.7], [0.0, 17.53, 7.16], [1.89, 16.43, 8.72], [1.9, 18.63, 10.28], [3.8, 17.53, 13.3], [1.9, 16.44, 14.86], [1.9, 18.63, 16.43], [3.8, 17.53, 19.49], [1.9, 16.44, 21.06], [1.9, 18.63, 22.62], [3.79, 17.57, 25.62], [1.89, 16.45, 27.16], [1.89, 18.62, 28.79], [0.07, 7.16, 48.33], [1.97, 8.1, 48.86], [1.97, 9.24, 46.96], [0.07, 5.54, 46.89], [0.07, 6.79, 45.04], [1.97, 8.01, 45.07], [1.97, 9.25, 43.23], [0.07, 5.54, 43.23], [0.07, 6.78, 41.39], [1.97, 8.0, 41.39], [1.97, 9.25, 39.56], [0.07, 5.54, 39.55], [0.07, 6.78, 37.72], [1.97, 8.0, 37.72], [1.97, 9.25, 35.89], [0.07, 5.55, 35.86], [0.07, 6.78, 33.97], [1.97, 8.01, 34.04], [1.97, 9.6, 32.58], [0.06, 5.62, 32.07], [0.07, 2.23, 48.33], [1.97, 3.17, 48.86], [1.97, 4.31, 46.96], [0.07, 0.61, 46.89], [0.07, 1.86, 45.04], [1.97, 3.08, 45.07], [1.97, 4.32, 43.23], [0.07, 0.6, 43.23], [0.07, 1.85, 41.39], [1.97, 3.07, 41.39], [1.97, 4.32, 39.56], [0.07, 0.6, 39.55], [0.07, 1.85, 37.72], [1.97, 3.07, 37.72], [1.97, 4.32, 35.89], [0.07, 0.62, 35.87], [0.07, 1.84, 33.97], [1.97, 3.07, 34.04], [1.96, 4.66, 32.59], [0.07, 0.67, 32.08], [0.07, 17.02, 48.33], [1.97, 17.96, 48.86], [1.97, 19.1, 46.96], [0.07, 15.4, 46.89], [0.07, 16.65, 45.04], [1.97, 17.87, 45.07], [1.97, 19.11, 43.23], [0.07, 15.4, 43.23], [0.07, 16.65, 41.39], [1.97, 17.86, 41.39], [1.97, 19.11, 39.56], [0.07, 15.4, 39.55], [0.07, 16.65, 37.72], [1.97, 17.86, 37.72], [1.97, 19.12, 35.9], [0.07, 15.4, 35.88], [0.07, 16.64, 34.01], [1.97, 17.86, 34.06], [1.97, 19.43, 32.58], [0.08, 15.49, 32.12], [0.07, 12.09, 48.33], [1.97, 13.03, 48.86], [1.97, 14.17, 46.96], [0.07, 10.47, 46.89], [0.07, 11.72, 45.04], [1.97, 12.94, 45.07], [1.97, 14.18, 43.23], [0.07, 10.47, 43.23], [0.07, 11.72, 41.39], [1.97, 12.93, 41.39], [1.97, 14.18, 39.56], [0.07, 10.47, 39.55], [0.07, 11.72, 37.72], [1.97, 12.93, 37.72], [1.97, 14.18, 35.9], [0.07, 10.48, 35.87], [0.07, 11.7, 33.98], [1.97, 12.93, 34.06], [1.97, 14.53, 32.61], [0.07, 10.57, 32.07]], "largest_force_eV_per_A": 0.019}, "run_times": ["structure search with the learned potential PET-MAD and D3 (152 atoms): 138 s on 16 vCPUs (Intel Xeon).", "r²SCAN+rVV10 potentials and edges of a bulk crystal in our DFT code, 2 runs (2 to 3 atoms): 5 to 6 s each on 16 vCPUs (AMD EPYC, Intel Xeon).", "HSE06 band edges of a bulk crystal in our DFT code, 2 runs (2 to 3 atoms): 7 to 9 s each on 16 vCPUs (AMD EPYC).", "r²SCAN+rVV10 relaxation of a slab in our DFT code, 3 runs (72 to 152 atoms): 83 to 394 s each on 16 vCPUs (AMD EPYC).", "r²SCAN+rVV10 single point of a slab in our DFT code, 3 runs (72 to 152 atoms): 67 to 281 s each on 16 vCPUs (AMD EPYC)."]}